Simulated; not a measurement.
{"material": "Pm-3m Ti₃InN(110) on P-3m1 CaMg₂Bi₂(0001)", "family": "metals on semiconductors and insulators", "design": {"substrate": "CaMg2Bi2", "film": "Ti3InN", "fit": 1}, "method": "One abrupt interface between two stoichiometric slabs in vacuum, at 0 K, with the film strained to the substrate. Indices are on the axes of each space group's standard setting. Each crystal was relaxed beforehand in r²SCAN+rVV10 in VASP. The learned potential PET-MAD ranked its faces and endings, and with D3 chose the arrangement, and but for magnetic metals and some other magnets set the film's thinning and inner displacements and each slab's far face, which DFT holds as they are. r²SCAN+rVV10 in our DFT code (PAW, 480 eV, dipole correction) relaxed up to 6 Å on each side of the interface, and the same atoms of each slab alone, for up to three pairs of endings. The values are those of the pair with the highest work of separation less the cost of its two cuts, which is the potential's less what the bare slabs gain in DFT. Band edges are those of the unstrained bulk crystals in HSE06, plus any spin–orbit shift, lined up by the atoms' potentials in each slab's middle, and followed to the interface along any field there. The spin–orbit shifts of CaMg₂Bi₂ are HSE06's own, on that build. They're how far the whole zone's edges move, against the mean potential, when the coupling is turned on.", "check_against_measurements": {"summary": "The barriers were compared with published measurements on 249 pairs, whatever face was measured and with a pair's two barriers related by its measured gap, and were 0.45 eV off for electrons and 0.53 for holes (root mean square), with the largest misses on wide gaps. Their differences between two substrates under one metal beat predicting none, though for electrons only narrowly without the gaps of over 5 eV, but those between two metals on one substrate didn't: they were 0.44 eV off against 0.38, though 70% of those measured at 0.2 eV or more had the right sign. The works were compared with those of 62 pairs, mostly from liquid drops on ceramics or glass and then raised by 28% (the median by which the solid metals' calculated surface energies exceed their liquids' measured surface tensions), and were 0.76 J/m² too high on average, most of all on nitrides, SiC and diamond, and their differences were worse than predicting none (1.04 against 0.54 J/m²). The dipole is unchecked. Where two metals' barriers were calculated to differ by 0.65 eV or more, the measured difference was typically a third of that, so a ranking of metals is the calculation's, and may not hold in real contacts. The 25 electron barriers that were calculated at 0.6 eV or less, with 1.5 eV or more for holes, were 0.5 eV too low on average. About a fifth of the library was added after this comparison: most of its magnets, ordered alloys and semimetals, every crystal of over 24 atoms, and those with Pr, Nd or a noble gas. Eleven electron barriers with those metals, seven of them Cr's, were then 0.77 eV off, or 0.43 without Cr on BN, which was 2.2 eV too low. Three more were stopped unfinished.", "properties": {"electron barrier": {"bar": "missed, with an error in a change of substrate of 0.63 eV, against a bar of 0.40 and 1.31 for predicting no change", "least_change_taken_as_resolved": "0.65 eV"}, "hole barrier": {"bar": "missed, with an error in a change of substrate of 0.80 eV, against a bar of 0.40 and 1.71 for predicting no change", "least_change_taken_as_resolved": "0.8 eV"}}, "failed": {"a barrier's change between two metals on one substrate": "an error of 0.44 eV, against a bar of 0.40 and 0.38 for predicting no change", "work of separation": "an error in a change of 1.04 J/m², against a bar of 0.45 and 0.54 for predicting no change"}}, "known_limit": "Against measurements of liquid metals on crystals with a gap, this method's works of separation did worse than predicting no change. They are those of ideal, clean faces, and can be many times the measured ones, above all on diamond, SiC and nitrides.", "warnings": ["Nothing tests how far the two crystals would react in time, or whether this interface could be grown. Other faces, endings or oxygen contents can give very different values."], "caution": "Some of these results are doubtful; see the notes after them.", "substrate": {"formula": "CaMg2Bi2", "space_group": "P-3m1", "lattice_lengths_A": [4.734, 4.734, 7.651], "face": "(0001)", "cells_in_the_ending": 1, "outer_planes_before_relaxing": "Mg, Bi at 1.0 Å, Ca at 2.8 Å", "on_the_relaxed_bare_face": "each element's outermost atom lies at a depth of 0.0 Å for Mg, 0.6 Å for Bi and 2.6 Å for Ca", "hse06_gap_eV": 0.5, "r2scan_rvv10_gap_without_spin_orbit_coupling_eV": 1.05, "spin_orbit_coupling_included": true, "bare_ionisation_energy_eV": 3.22, "bare_electron_affinity_eV": 2.72}, "film": {"formula": "Ti3InN", "space_group": "Pm-3m", "lattice_lengths_A": [4.179, 4.179, 4.179], "face": "(110)", "cells_in_the_ending": 1, "outer_planes_before_relaxing": "Ti₂, TiInN at 1.5 Å, Ti₂ at 3.0 Å", "on_the_relaxed_bare_face": "each element's outermost atom lies at a depth of 0.0 Å for Ti, 1.3 Å for In and 1.5 Å for N", "note": "The lattice lengths are the unstrained crystal's, and the bare levels the strained film's.", "bare_work_function_eV": 3.48}, "fit": "4 cells of Ti₃InN(110) on 5 of CaMg₂Bi₂(0001), with [001] along [1-100], in 97.0 Å² and 155 atoms; the film is strained by +0.1% and −1.9% in the plane and +1.1% along its normal", "values": {"electron_barrier_eV": 0.34, "hole_barrier_eV": 0.17, "work_of_separation_J_per_m2": 2.21, "shortest_distance_across_A": 2.71, "interface_dipole_eV": 0.42}, "standard_errors": {}, "definitions": {"electron_barrier_eV": "The substrate's conduction edge less the Fermi level.", "hole_barrier_eV": "The Fermi level less the substrate's valence edge.", "work_of_separation_J_per_m2": "The energy to part the interface into two relaxed slabs, with the film still strained.", "shortest_distance_across_A": "The shortest distance between an atom of the substrate and one of the film.", "interface_dipole_eV": "How far joining raises the film's levels against the substrate's, from where a common vacuum level puts them."}, "search": ["the learned potential PET-MAD, with D3's dispersion, relaxed 30 placings of 3 pairs of endings, and has a work of separation of 2.33 J/m² for this one", "CaMg₂Bi₂ ends, before relaxing and in one cell of its face, in Mg, Bi at 1.0 Å, Ca at 2.8 Å", "Ti₃InN ends, before relaxing and in one cell of its face, in Ti₂, TiInN at 1.5 Å, Ti₂ at 3.0 Å"], "other_endings": null, "bonding": "shortest distance across 2.71 Å (Ti–Mg, the film's atom first); contacts within 1.17 times their covalent radii and 0.7 Å of both atoms' shortest: Ti–Mg 24.7 per nm² at 2.71–3.43 Å, Ti–Bi 10.3 per nm² at 2.80–3.35 Å, In–Mg 1.0 per nm² at 3.22 Å", "structure": {"cell_A": [[0.0, 8.2, 0.0], [-11.835, -4.1, 0.0], [0.0, 0.0, 46.08]], "symbols": "Mg Bi Ca Bi Mg Mg Bi Ca Bi Mg Mg Bi Ca Bi Mg Mg Bi Ca Bi Mg Mg Bi Ca Bi Mg Mg Bi Ca Bi Mg Mg Bi Ca Bi Mg Mg Bi Ca Bi Mg Mg Bi Ca Bi Mg Mg Bi Ca Bi Mg Mg Bi Ca Bi Mg Mg Bi Ca Bi Mg Mg Bi Ca Bi Mg Mg Bi Ca Bi Mg Mg Bi Ca Bi Mg Ti In N Ti Ti Ti In N Ti Ti Ti In N Ti Ti Ti In N Ti Ti Ti In N Ti Ti Ti In N Ti Ti Ti In N Ti Ti Ti In N Ti Ti Ti In N Ti Ti Ti In N Ti Ti Ti In N Ti Ti Ti In N Ti Ti Ti In N Ti Ti Ti In N Ti Ti Ti In N Ti Ti Ti In N Ti Ti", "substrate_atoms": 75, "positions_from_the_learned_potential_A": [[-7.1, 1.37, 6.55], [-9.47, 2.74, 7.17], [-9.46, 0.0, 9.14], [-7.1, 1.37, 11.0], [-9.47, 2.73, 11.99], [-7.1, 1.37, 13.96], [-9.47, 2.73, 14.95], [-9.47, -0.0, 16.8], [-7.1, 1.37, 18.65], [-9.47, 2.73, 19.64], [-7.1, 1.37, 21.61], [-9.47, 2.74, 22.64], [-9.46, 0.07, 24.38], [-7.1, 1.56, 26.62], [-9.9, 2.87, 27.39], [-2.37, 1.37, 6.55], [-4.73, 2.74, 7.17], [-4.73, 0.0, 9.14], [-2.37, 1.37, 11.0], [-4.73, 2.73, 11.99], [-2.37, 1.37, 13.96], [-4.73, 2.73, 14.95], [-4.73, -0.0, 16.8], [-2.37, 1.37, 18.65], [-4.73, 2.73, 19.64], [-2.37, 1.37, 21.61], [-4.74, 2.74, 22.64], [-4.74, 0.07, 24.38], [-1.84, 1.45, 26.56], [-4.31, 2.87, 27.4], [-4.74, 5.47, 6.55], [-7.1, -1.36, 7.17], [-7.1, 4.1, 9.14], [-4.73, 5.47, 11.0], [-7.1, -1.37, 11.99], [-4.73, 5.47, 13.96], [-7.1, -1.37, 14.95], [-7.1, 4.1, 16.8], [-4.73, 5.47, 18.65], [-7.1, -1.37, 19.64], [-4.73, 5.47, 21.61], [-7.1, -1.37, 22.65], [-7.1, 4.06, 24.46], [-4.71, 5.43, 26.18], [-7.12, -1.2, 27.28], [-9.47, -2.73, 6.55], [-11.83, -1.36, 7.17], [-11.83, 4.1, 9.14], [-9.47, -2.73, 11.0], [-11.84, -1.37, 11.99], [-9.47, -2.73, 13.96], [-11.84, -1.37, 14.95], [0.0, 0.0, 16.8], [-9.47, -2.73, 18.65], [-11.84, -1.37, 19.64], [-9.47, -2.73, 21.61], [-11.82, -1.37, 22.62], [-0.07, 8.14, 24.41], [-9.51, -2.78, 26.17], [-10.35, -0.54, 27.58], [-0.0, 5.47, 6.55], [-2.37, 6.84, 7.17], [-2.36, 4.1, 9.14], [-11.84, 1.37, 11.0], [-2.37, 6.83, 11.99], [-11.84, 1.37, 13.96], [-2.37, 6.83, 14.95], [-2.37, 4.1, 16.8], [-11.84, 1.37, 18.65], [-2.37, 6.83, 19.64], [-11.84, 1.37, 21.61], [-2.39, 6.83, 22.62], [-2.31, 4.03, 24.41], [-0.54, 5.56, 26.56], [-3.89, -0.53, 27.58], [-1.19, 3.26, 39.53], [-4.15, 3.26, 39.38], [-1.19, 1.21, 39.27], [-2.72, 1.21, 38.03], [-11.49, -2.89, 38.03], [-4.14, 3.26, 36.49], [-1.18, 3.27, 36.48], [-4.14, 1.21, 36.48], [-11.52, -2.89, 34.99], [-2.67, 1.21, 34.99], [-1.17, 3.28, 33.53], [-4.14, 3.27, 33.52], [-1.17, 1.23, 33.54], [-2.65, 1.24, 32.08], [-11.58, -2.88, 32.01], [-4.16, 3.27, 30.5], [-1.16, 3.29, 30.51], [-4.14, 1.21, 30.68], [-11.46, -3.0, 28.92], [-2.7, 1.31, 29.22], [-7.11, -0.84, 39.53], [-10.06, -0.84, 39.38], [-7.1, 5.31, 39.27], [-8.64, -2.89, 38.03], [-5.57, 5.31, 38.03], [-10.06, -0.84, 36.49], [-7.1, -0.83, 36.48], [-10.06, -2.89, 36.48], [-5.6, 5.31, 34.99], [-8.59, -2.89, 34.99], [-7.1, -0.86, 33.53], [-10.05, -0.84, 33.52], [-7.1, 5.3, 33.51], [-8.6, -2.89, 32.0], [-5.6, 5.31, 32.0], [-10.09, -0.85, 30.5], [-7.1, -0.93, 30.5], [-10.15, -2.89, 30.55], [-5.46, 5.3, 29.04], [-8.76, -2.91, 29.04], [-1.19, 7.36, 39.53], [-4.15, -0.84, 39.38], [-1.19, 5.31, 39.27], [-2.72, 5.31, 38.03], [-11.49, 1.21, 38.03], [-4.14, -0.84, 36.49], [-1.18, 7.37, 36.48], [-4.14, 5.31, 36.48], [-11.52, 1.21, 34.99], [-2.67, 5.31, 34.99], [-1.18, 7.38, 33.53], [-4.14, -0.84, 33.52], [-1.2, 5.33, 33.54], [-2.62, 5.31, 32.0], [-11.55, 1.23, 32.08], [-4.12, -0.85, 30.5], [-1.21, 7.39, 30.52], [-4.06, 5.31, 30.54], [-11.52, 1.32, 29.22], [-2.76, 5.2, 28.91], [-7.11, 3.26, 39.53], [-10.06, 3.26, 39.38], [-7.1, 1.21, 39.27], [-8.64, 1.21, 38.03], [-5.57, 1.21, 38.03], [-10.06, 3.26, 36.49], [-7.1, 3.27, 36.48], [-10.06, 1.21, 36.48], [-5.6, 1.21, 34.99], [-8.59, 1.21, 34.99], [-7.1, 3.27, 33.52], [-10.06, 3.27, 33.52], [-7.1, 1.21, 33.56], [-8.53, 1.2, 32.04], [-5.67, 1.2, 32.05], [-10.06, 3.27, 30.5], [-7.1, 3.3, 30.49], [-10.06, 1.21, 30.67], [-5.61, 1.15, 29.25], [-8.6, 1.15, 29.23]], "relaxed_positions_A": [[-7.1, 1.37, 6.55], [-9.47, 2.74, 7.17], [-9.46, 0.0, 9.14], [-7.1, 1.37, 11.0], [-9.47, 2.73, 11.99], [-7.1, 1.37, 13.96], [-9.47, 2.73, 14.95], [-9.47, 0.0, 16.8], [-7.1, 1.37, 18.65], [-9.47, 2.73, 19.64], [-7.1, 1.37, 21.61], [-9.46, 2.74, 22.61], [-9.45, 0.08, 24.42], [-7.1, 1.53, 26.6], [-9.87, 2.86, 27.4], [-2.37, 1.37, 6.55], [-4.73, 2.74, 7.17], [-4.73, 0.0, 9.14], [-2.37, 1.37, 11.0], [-4.73, 2.73, 11.99], [-2.37, 1.37, 13.96], [-4.73, 2.73, 14.95], [-4.73, 0.0, 16.8], [-2.37, 1.37, 18.65], [-4.73, 2.73, 19.64], [-2.37, 1.37, 21.61], [-4.74, 2.74, 22.61], [-4.74, 0.08, 24.41], [-1.86, 1.47, 26.52], [-4.33, 2.86, 27.41], [-4.74, 5.47, 6.55], [-7.1, -1.36, 7.17], [-7.1, 4.1, 9.14], [-4.73, 5.47, 11.0], [-7.1, -1.37, 11.99], [-4.73, 5.47, 13.96], [-7.1, -1.37, 14.95], [-7.1, 4.1, 16.8], [-4.73, 5.47, 18.65], [-7.1, -1.37, 19.64], [-4.73, 5.47, 21.61], [-7.1, -1.37, 22.64], [-7.1, 4.05, 24.51], [-4.69, 5.44, 26.2], [-7.11, -1.22, 27.27], [-9.47, -2.73, 6.55], [-11.83, -1.36, 7.17], [-11.83, 4.1, 9.14], [-9.47, -2.73, 11.0], [-11.84, -1.37, 11.99], [-9.47, -2.73, 13.96], [-11.84, -1.37, 14.95], [0.0, 0.0, 16.8], [-9.47, -2.73, 18.65], [-11.84, -1.37, 19.64], [-9.47, -2.73, 21.61], [-11.82, -1.37, 22.6], [-0.06, 8.13, 24.43], [-9.52, -2.76, 26.2], [-10.38, -0.52, 27.59], [-0.0, 5.47, 6.55], [-2.37, 6.84, 7.17], [-2.36, 4.1, 9.14], [-11.84, 1.37, 11.0], [-2.37, 6.83, 11.99], [-11.84, 1.37, 13.96], [-2.37, 6.83, 14.95], [-2.37, 4.1, 16.8], [-11.84, 1.37, 18.65], [-2.37, 6.83, 19.64], [-11.84, 1.37, 21.61], [-2.39, 6.82, 22.6], [-2.31, 4.03, 24.44], [-0.52, 5.58, 26.53], [-3.85, -0.51, 27.6], [-1.2, 3.26, 39.57], [-4.15, 3.26, 39.42], [-1.19, 1.21, 39.31], [-2.73, 1.21, 38.07], [-11.49, -2.89, 38.07], [-4.15, 3.26, 36.53], [-1.19, 3.27, 36.51], [-4.15, 1.21, 36.52], [-11.53, -2.89, 35.03], [-2.68, 1.21, 35.03], [-1.19, 3.27, 33.54], [-4.15, 3.27, 33.53], [-1.18, 1.22, 33.55], [-2.67, 1.23, 32.09], [-11.58, -2.88, 32.02], [-4.15, 3.26, 30.54], [-1.15, 3.29, 30.48], [-4.13, 1.2, 30.65], [-11.45, -3.0, 28.92], [-2.67, 1.33, 29.2], [-7.12, -0.84, 39.57], [-10.07, -0.84, 39.42], [-7.11, 5.31, 39.31], [-8.64, -2.89, 38.07], [-5.58, 5.31, 38.07], [-10.06, -0.84, 36.53], [-7.11, -0.83, 36.51], [-10.06, -2.89, 36.52], [-5.61, 5.31, 35.03], [-8.59, -2.89, 35.03], [-7.1, -0.86, 33.55], [-10.06, -0.85, 33.53], [-7.1, 5.3, 33.52], [-8.6, -2.88, 32.02], [-5.61, 5.32, 32.02], [-10.1, -0.86, 30.55], [-7.1, -0.94, 30.48], [-10.15, -2.9, 30.54], [-5.45, 5.33, 29.05], [-8.76, -2.87, 29.05], [-1.2, 7.36, 39.57], [-4.15, -0.84, 39.42], [-1.19, 5.31, 39.31], [-2.73, 5.31, 38.07], [-11.49, 1.21, 38.07], [-4.15, -0.84, 36.53], [-1.19, 7.36, 36.51], [-4.15, 5.31, 36.52], [-11.53, 1.21, 35.03], [-2.68, 5.31, 35.03], [-1.18, 7.37, 33.54], [-4.14, -0.85, 33.53], [-1.19, 5.32, 33.55], [-2.63, 5.32, 32.03], [-11.53, 1.22, 32.09], [-4.11, -0.86, 30.55], [-1.22, 7.39, 30.49], [-4.06, 5.3, 30.55], [-11.53, 1.34, 29.2], [-2.75, 5.21, 28.92], [-7.12, 3.26, 39.57], [-10.07, 3.26, 39.42], [-7.11, 1.21, 39.31], [-8.64, 1.21, 38.07], [-5.58, 1.21, 38.07], [-10.06, 3.26, 36.53], [-7.11, 3.27, 36.51], [-10.06, 1.21, 36.52], [-5.61, 1.21, 35.03], [-8.59, 1.21, 35.03], [-7.1, 3.27, 33.52], [-10.05, 3.27, 33.53], [-7.1, 1.2, 33.57], [-8.53, 1.18, 32.04], [-5.67, 1.18, 32.05], [-10.06, 3.26, 30.54], [-7.11, 3.31, 30.45], [-10.07, 1.2, 30.64], [-5.59, 1.14, 29.25], [-8.63, 1.13, 29.23]], "largest_force_eV_per_A": 0.029}, "notes_on_the_results": {"warnings": ["The joined cell has rearranged, moving an atom of Mg in CaMg₂Bi₂ by 1.7 Å, and another search could end elsewhere.", "The comparison with measurements had no search of the whole zone, and took every spin–orbit shift from r²SCAN, so it doesn't test how the edges of CaMg₂Bi₂ are found here."], "why_null": "Values of other_endings that aren't known to be sound are left out."}, "run_times": ["structure search with the learned potential PET-MAD and D3 (155 atoms): 204 s on 16 vCPUs (Intel Xeon).", "r²SCAN+rVV10 potentials and edges of a bulk crystal in our DFT code (5 atoms): 5 s on 16 vCPUs (AMD EPYC).", "HSE06 band edges of a bulk crystal in our DFT code (5 atoms): 15 s on 16 vCPUs (AMD EPYC).", "r²SCAN+rVV10 relaxation of a slab in our DFT code, 7 runs (75 to 155 atoms): 68 to 1,160 s each on 16 vCPUs (Intel Xeon).", "r²SCAN+rVV10 single point of a slab in our DFT code, 3 runs (155 atoms): 252 to 335 s each on 60 vCPUs (Intel Xeon).", "r²SCAN+rVV10 single point of a slab in our DFT code, 4 runs (75 to 80 atoms): 127 to 566 s each on 16 vCPUs (Intel Xeon).", "HSE06 band edges of CaMg₂Bi₂, at listed points and over the zone, in our DFT code (5 atoms): 13 s on 16 vCPUs (AMD EPYC).", "HSE06 band edges of CaMg₂Bi₂ over the zone, without and with spin–orbit coupling, each started from r²SCAN, in our DFT code (5 atoms): 109 s on 16 vCPUs (Intel Xeon)."]}